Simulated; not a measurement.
{"material": "P6₃/mmc SrAgP(10-10) on C2/c VS₄(11-1)", "family": "junctions of semiconductors and insulators", "design": {"substrate": "VS4", "film": "SrAgP", "fit": 1}, "method": "One abrupt interface between two stoichiometric slabs in vacuum, at 0 K, with the film strained to the substrate. Indices are on the axes of each space group's standard setting. Each crystal was relaxed beforehand in r²SCAN+rVV10 in VASP. The learned potential PET-MAD ranked its faces and endings, and with D3 chose the arrangement, and but for magnetic metals and some other magnets set the film's thinning and inner displacements and each slab's far face, which DFT holds as they are. r²SCAN+rVV10 in our DFT code (PAW, 480 eV, dipole correction) relaxed up to 6 Å on each side of the interface, and the same atoms of each slab alone, for up to three pairs of endings. The values are those of the pair with the highest work of separation less the cost of its two cuts, which is the potential's less what the bare slabs gain in DFT. Band edges are those of the unstrained bulk crystals in HSE06, plus any spin–orbit shift from r²SCAN in VASP, lined up by the atoms' potentials in each slab's middle, and followed to the interface along any field there.", "check_against_measurements": {"summary": "The valence offsets were compared with published measurements on 103 pairs, whatever face was measured, and the conduction offsets on 40, many of them derived from measured gaps. They were 0.91 and 0.93 eV off (root mean square). Half of the valence offsets were within 0.38 eV, but 19 missed by over 1 eV, and the worst by 3.9 eV. Sorted afterwards, those with a face that is said to be made neutral by a partly filled plane, or with a warning of a field, did no better than predicting no change, and those with a gap of over 6 eV were about 1.2 eV off. The work and the dipole are unchecked. About a fifth of the library was added after this comparison: most of its magnets, ordered alloys and semimetals, every crystal of over 24 atoms, and those with Pr, Nd or a noble gas.", "properties": {"valence offset": {"bar": "missed, with a mean error in a change of 0.92 eV, against a bar of 0.35 and 1.76 for predicting no change", "least_change_taken_as_resolved": "0.95 eV"}, "conduction offset": {"bar": "missed, with a mean error in a change of 0.70 eV, against a bar of 0.35 and 1.42 for predicting no change", "least_change_taken_as_resolved": "0.95 eV"}}}, "warnings": ["Nothing tests how far the two crystals would react in time, or whether this interface could be grown. Other faces, endings or oxygen contents can give very different values."], "caution": "Some of these results are doubtful; see the notes after them.", "substrate": {"formula": "VS4", "space_group": "C2/c", "lattice_lengths_A": [12.632, 10.431, 6.786], "face": "(11-1)", "cells_in_the_ending": 1, "outer_planes_before_relaxing": "S₃, S₂ at 0.6 Å, S₃ at 1.1 Å, V₄ at 1.9 Å", "on_the_relaxed_bare_face": "each element's outermost atom lies at a depth of 0.0 Å for S and 1.9 Å for V", "hse06_gap_eV": 1.56, "r2scan_rvv10_gap_without_spin_orbit_coupling_eV": 1.04, "spin_orbit_coupling_included": false, "bare_ionisation_energy_eV": 5.35, "bare_electron_affinity_eV": 3.79}, "film": {"formula": "SrAgP", "space_group": "P6_3/mmc", "lattice_lengths_A": [4.394, 4.394, 8.251], "face": "(10-10)", "cells_in_the_ending": 1, "outer_planes_before_relaxing": "Ag, P at 1.3 Å, Sr₂ at 2.5 Å", "on_the_relaxed_bare_face": "each element's outermost atom lies at a depth of 0.0 Å for Ag, 0.9 Å for P and 2.3 Å for Sr", "note": "The lattice lengths are the unstrained crystal's, and the bare levels the strained film's.", "hse06_gap_eV": 0.94, "r2scan_rvv10_gap_without_spin_orbit_coupling_eV": 0.6, "spin_orbit_coupling_included": true, "bare_ionisation_energy_eV": 3.67, "bare_electron_affinity_eV": 2.73}, "fit": "2 cells of SrAgP(10-10) on 1 of VS₄(11-1), with [0001] along [1-10], in 73.8 Å² and 152 atoms; the film is strained by +3.7% and −1.8% in the plane and −0.4% along its normal", "values": {"valence_offset_eV": 1.46, "conduction_offset_eV": 0.84, "work_of_separation_J_per_m2": 0.42, "shortest_distance_across_A": 2.64, "interface_dipole_eV": -0.22, "alignment": "staggered (type II), with the lower conduction edge in VS₄ and the higher valence edge in SrAgP"}, "standard_errors": {"valence_offset_eV": 0.2, "conduction_offset_eV": 0.2, "interface_dipole_eV": 0.2}, "definitions": {"valence_offset_eV": "The film's valence edge less the substrate's.", "conduction_offset_eV": "The film's conduction edge less the substrate's.", "work_of_separation_J_per_m2": "The energy to part the interface into two relaxed slabs, with the film still strained.", "shortest_distance_across_A": "The shortest distance between an atom of the substrate and one of the film.", "interface_dipole_eV": "How far joining raises the film's levels against the substrate's, from where a common vacuum level puts them.", "standard_errors": "Rough allowances for tied endings, a field in a slab, charge in r²SCAN's bands or a semimetal's gap on the k-mesh. They aren't statistical, and leave out the method's own error."}, "search": ["the learned potential PET-MAD, with D3's dispersion, relaxed 32 placings, and has a work of separation of 0.53 J/m² for this one", "VS₄ ends, before relaxing and in one cell of its face, in S₃, S₂ at 0.6 Å, S₃ at 1.1 Å, V₄ at 1.9 Å", "SrAgP ends, before relaxing and in one cell of its face, in Ag, P at 1.3 Å, Sr₂ at 2.5 Å"], "other_endings": [], "bonding": "shortest distance across 2.64 Å (Ag–S, the film's atom first); contacts within 1.17 times their covalent radii and 0.7 Å of both atoms' shortest: Ag–S 5.4 per nm² at 2.64–2.83 Å, Ag–V 1.4 per nm² at 3.28 Å", "structure": {"cell_A": [[8.191, 0.0, 0.0], [0.386, 9.016, 0.0], [0.0, 0.0, 60.48]], "symbols": "S S S S S S S S V V V V S S S S S S S S S S S S S S S S V V V V S S S S S S S S S S S S S S S S V V V V S S S S S S S S S S S S S S S S V V V V S S S S S S S S Ag P Sr Sr Ag P Ag P Sr Sr Ag P Ag P Sr Sr Ag P Ag P Sr Sr Ag P Ag P Sr Sr Ag P Ag P Sr Sr P Ag Ag P Sr Sr Ag P Ag P Sr Sr Ag P Ag P Sr Sr Ag P Ag P Sr Sr Ag P Ag P Sr Sr Ag P Ag P Sr Sr P Ag", "substrate_atoms": 80, "positions_from_the_learned_potential_A": [[8.23, 4.47, 7.74], [1.7, 1.77, 7.73], [4.49, 8.75, 7.76], [3.17, 3.03, 8.32], [5.24, 5.63, 8.38], [7.13, 3.15, 8.8], [3.03, 7.84, 8.83], [7.68, 7.79, 8.84], [7.26, 5.57, 9.6], [1.18, 3.15, 9.6], [2.95, 1.05, 9.61], [5.44, 7.63, 9.62], [5.03, 5.41, 10.38], [1.48, 5.37, 10.38], [5.19, 1.03, 10.41], [7.47, 7.57, 10.85], [0.95, 1.18, 10.9], [8.23, 4.45, 11.46], [2.45, 2.43, 11.46], [4.46, 8.75, 11.48], [1.91, 7.7, 13.28], [3.53, 5.01, 13.29], [5.95, 3.01, 13.29], [5.02, 6.27, 13.83], [7.11, 8.91, 13.89], [0.79, 6.42, 14.36], [4.52, 2.08, 14.37], [0.98, 2.04, 14.4], [0.93, 8.84, 15.14], [3.04, 6.4, 15.14], [4.82, 4.32, 15.15], [6.93, 1.88, 15.15], [6.88, 8.68, 15.88], [3.34, 8.64, 15.92], [7.07, 4.29, 15.93], [0.75, 1.81, 16.4], [2.84, 4.45, 16.46], [1.91, 7.71, 17.0], [4.33, 5.71, 17.0], [5.95, 3.01, 17.01], [3.46, 1.95, 18.9], [5.47, 8.28, 18.91], [7.89, 6.27, 18.92], [6.57, 0.52, 19.45], [0.47, 3.16, 19.51], [2.34, 0.67, 19.98], [6.46, 5.34, 19.99], [2.92, 5.31, 20.03], [2.48, 3.09, 20.76], [4.59, 0.65, 20.76], [6.76, 7.58, 20.77], [0.67, 5.15, 20.78], [0.24, 2.93, 21.51], [4.89, 2.89, 21.54], [0.82, 7.56, 21.55], [2.68, 5.08, 22.03], [4.78, 7.71, 22.08], [3.46, 1.96, 22.62], [6.27, 8.97, 22.63], [7.89, 6.28, 22.64], [5.22, 5.21, 24.5], [6.83, 2.56, 24.53], [1.07, 0.59, 24.49], [0.18, 3.81, 25.01], [2.27, 6.45, 25.08], [4.16, 4.0, 25.72], [8.2, 8.66, 25.55], [4.62, 8.6, 25.36], [4.3, 6.45, 26.32], [6.43, 3.99, 26.36], [8.12, 1.89, 26.37], [2.47, 8.44, 26.31], [2.05, 6.24, 27.11], [6.78, 6.29, 26.9], [2.19, 1.82, 27.09], [4.57, 8.52, 27.42], [6.17, 2.08, 27.79], [5.47, 5.45, 28.24], [7.74, 3.31, 28.26], [1.01, 0.53, 28.15], [7.82, 8.93, 52.75], [7.73, 6.67, 51.82], [1.68, 8.88, 50.45], [5.77, 8.95, 50.45], [7.52, 2.15, 49.28], [3.43, 2.16, 49.33], [3.73, 8.92, 48.0], [7.81, 8.92, 48.03], [1.38, 2.15, 46.75], [5.48, 2.15, 46.75], [7.82, 8.92, 45.49], [3.72, 8.92, 45.47], [3.62, 6.66, 44.22], [7.72, 6.66, 44.25], [1.67, 8.92, 42.96], [5.77, 8.91, 42.96], [7.53, 2.15, 41.7], [3.43, 2.15, 41.68], [3.72, 8.91, 40.43], [7.82, 8.91, 40.46], [1.38, 2.15, 39.17], [5.48, 2.15, 39.17], [7.82, 8.92, 37.92], [3.72, 8.92, 37.89], [3.62, 6.66, 36.64], [7.72, 6.66, 36.67], [1.67, 8.92, 35.38], [5.77, 8.91, 35.38], [7.57, 2.15, 34.09], [3.42, 2.15, 34.14], [3.73, 8.92, 32.92], [7.83, 8.92, 32.83], [1.57, 6.7, 31.77], [5.67, 6.57, 31.55], [3.88, 9.0, 30.46], [3.47, 6.78, 29.44], [7.63, 4.42, 52.75], [7.54, 2.16, 51.82], [1.48, 4.38, 50.45], [5.57, 4.44, 50.45], [7.71, 6.66, 49.28], [3.62, 6.66, 49.33], [3.53, 4.41, 48.0], [7.62, 4.41, 48.03], [1.58, 6.66, 46.75], [5.67, 6.66, 46.75], [7.62, 4.41, 45.49], [3.53, 4.41, 45.47], [3.43, 2.15, 44.22], [7.53, 2.15, 44.25], [1.48, 4.41, 42.96], [5.58, 4.41, 42.96], [7.72, 6.66, 41.7], [3.62, 6.66, 41.68], [3.53, 4.41, 40.43], [7.62, 4.41, 40.46], [1.58, 6.66, 39.17], [5.67, 6.66, 39.17], [7.62, 4.41, 37.92], [3.53, 4.41, 37.89], [3.43, 2.15, 36.64], [7.53, 2.15, 36.67], [1.48, 4.41, 35.38], [5.58, 4.41, 35.38], [7.67, 6.66, 34.12], [3.64, 6.66, 34.14], [3.53, 4.38, 32.91], [7.6, 4.41, 32.84], [1.39, 2.2, 31.46], [5.48, 2.09, 31.63], [3.32, 4.46, 30.45], [3.61, 2.34, 29.2]], "relaxed_positions_A": [[8.23, 4.47, 7.74], [1.7, 1.77, 7.73], [4.49, 8.75, 7.76], [3.17, 3.03, 8.32], [5.24, 5.63, 8.38], [7.13, 3.15, 8.8], [3.03, 7.84, 8.83], [7.68, 7.79, 8.84], [7.26, 5.57, 9.6], [1.18, 3.15, 9.6], [2.95, 1.05, 9.61], [5.44, 7.63, 9.62], [5.03, 5.41, 10.38], [1.48, 5.37, 10.38], [5.19, 1.03, 10.41], [7.47, 7.57, 10.85], [0.95, 1.18, 10.9], [8.23, 4.45, 11.46], [2.45, 2.43, 11.46], [4.46, 8.75, 11.48], [1.91, 7.7, 13.28], [3.53, 5.01, 13.29], [5.95, 3.01, 13.29], [5.02, 6.27, 13.83], [7.11, 8.91, 13.89], [0.79, 6.42, 14.36], [4.52, 2.08, 14.37], [0.98, 2.04, 14.4], [0.93, 8.84, 15.14], [3.04, 6.4, 15.14], [4.82, 4.32, 15.15], [6.93, 1.88, 15.15], [6.88, 8.68, 15.88], [3.34, 8.64, 15.92], [7.07, 4.29, 15.93], [0.75, 1.81, 16.4], [2.84, 4.45, 16.46], [1.91, 7.71, 17.0], [4.33, 5.71, 17.0], [5.95, 3.01, 17.01], [3.46, 1.95, 18.9], [5.47, 8.28, 18.91], [7.89, 6.27, 18.92], [6.57, 0.52, 19.45], [0.47, 3.16, 19.51], [2.34, 0.67, 19.98], [6.46, 5.34, 19.99], [2.92, 5.31, 20.03], [2.48, 3.09, 20.76], [4.59, 0.65, 20.76], [6.76, 7.58, 20.77], [0.67, 5.15, 20.78], [0.24, 2.93, 21.51], [4.89, 2.89, 21.54], [0.82, 7.56, 21.55], [2.68, 5.08, 22.03], [4.78, 7.71, 22.08], [3.46, 1.96, 22.62], [6.27, 8.97, 22.63], [7.89, 6.28, 22.64], [5.25, 5.2, 24.52], [6.85, 2.54, 24.54], [1.09, 0.56, 24.49], [0.18, 3.8, 25.01], [2.3, 6.41, 25.13], [4.18, 3.98, 25.72], [8.26, 8.63, 25.57], [4.68, 8.57, 25.42], [4.34, 6.42, 26.36], [6.45, 3.98, 26.38], [8.17, 1.87, 26.36], [2.5, 8.43, 26.32], [2.12, 6.23, 27.18], [6.79, 6.27, 26.97], [2.24, 1.82, 27.09], [4.57, 8.5, 27.51], [6.24, 2.05, 27.77], [5.46, 5.41, 28.29], [7.79, 3.3, 28.25], [1.07, 0.54, 28.15], [7.8, 8.94, 52.81], [7.71, 6.69, 51.88], [1.66, 8.9, 50.51], [5.75, 8.96, 50.52], [7.5, 2.17, 49.35], [3.42, 2.17, 49.4], [3.71, 8.93, 48.06], [7.8, 8.93, 48.1], [1.37, 2.17, 46.82], [5.46, 2.17, 46.82], [7.8, 8.93, 45.56], [3.7, 8.93, 45.54], [3.61, 6.68, 44.29], [7.7, 6.68, 44.31], [1.66, 8.93, 43.03], [5.75, 8.93, 43.03], [7.51, 2.17, 41.77], [3.41, 2.17, 41.75], [3.7, 8.93, 40.5], [7.8, 8.93, 40.52], [1.37, 2.17, 39.24], [5.46, 2.17, 39.24], [7.8, 8.93, 37.98], [3.7, 8.93, 37.96], [3.61, 6.68, 36.71], [7.7, 6.68, 36.73], [1.66, 8.93, 35.45], [5.75, 8.93, 35.45], [7.54, 2.17, 34.19], [3.41, 2.17, 34.17], [3.71, 8.93, 32.97], [7.81, 8.93, 32.88], [1.51, 6.69, 31.83], [5.68, 6.62, 31.68], [3.87, 9.04, 30.49], [3.47, 6.82, 29.5], [7.61, 4.43, 52.81], [7.52, 2.18, 51.88], [1.47, 4.39, 50.51], [5.56, 4.46, 50.52], [7.7, 6.68, 49.35], [3.61, 6.68, 49.4], [3.52, 4.42, 48.06], [7.6, 4.42, 48.1], [1.56, 6.68, 46.82], [5.66, 6.67, 46.82], [7.61, 4.42, 45.56], [3.51, 4.42, 45.54], [3.41, 2.17, 44.29], [7.51, 2.17, 44.31], [1.46, 4.42, 43.03], [5.56, 4.42, 43.03], [7.7, 6.68, 41.77], [3.6, 6.68, 41.75], [3.51, 4.42, 40.5], [7.61, 4.42, 40.52], [1.56, 6.68, 39.24], [5.66, 6.67, 39.24], [7.61, 4.42, 37.98], [3.51, 4.42, 37.96], [3.41, 2.17, 36.71], [7.51, 2.17, 36.73], [1.46, 4.42, 35.45], [5.56, 4.42, 35.45], [7.66, 6.67, 34.21], [3.62, 6.67, 34.17], [3.52, 4.41, 32.95], [7.58, 4.42, 32.88], [1.35, 2.22, 31.61], [5.5, 2.12, 31.74], [3.29, 4.49, 30.47], [3.58, 2.33, 29.32]], "largest_force_eV_per_A": 0.029}, "notes_on_the_results": {"warnings": ["In r²SCAN's narrower gaps the two crystals' bands overlap, so charge that passes between them may make the offsets too small."]}, "run_times": ["structure search with the learned potential PET-MAD and D3 (152 atoms): 438 s on 16 vCPUs (AMD EPYC).", "r²SCAN+rVV10 potentials and edges of a bulk crystal in our DFT code, 2 runs (6 to 20 atoms): 4 to 10 s each on 16 vCPUs (AMD EPYC).", "HSE06 band edges of a bulk crystal in our DFT code, 2 runs (6 to 20 atoms): 15 to 20 s each on 16 vCPUs (AMD EPYC, Intel Xeon).", "r²SCAN+rVV10 relaxation of a slab in our DFT code, 3 runs (72 to 152 atoms): 72 to 299 s each on 16 vCPUs (AMD EPYC, Intel Xeon).", "r²SCAN+rVV10 single point of a slab in our DFT code (152 atoms): 214 s on 60 vCPUs (Intel Xeon).", "r²SCAN+rVV10 single point of a slab in our DFT code, 2 runs (72 to 80 atoms): 38 to 119 s each on 16 vCPUs (AMD EPYC, Intel Xeon)."]}